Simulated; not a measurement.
{"film": "amorphous InGaZnO₄ (cooled at 270 K/ps)", "defect": "one F in place of an O", "series": "F atoms in place of O in amorphous InGaZnO₄ (cooled at 270 K/ps), from site to site", "method": "Plane-wave PAW DFT in our DFT code, at the one k-point (¼, ¼, ¼) and at the film's own fixed lattice. r²SCAN found the structures, with the middle of a smooth cutoff at 330 eV in the searches and then at 540 eV. HSE06, DD-PBE0 and HISS are single points at those structures, at 510 eV. DD-PBE0 has 1/ε∞ = 0.279 of exact exchange, by the film's calculated ε∞, and HISS is a double range-separated hybrid. An even number of electrons was relaxed without spin, and then tested for a lower magnetic state in r²SCAN, but not in the hybrids. \"HSE06, relaxed\" is no single point, but has each structure converged again in HSE06. At each charge DFT relaxed starting structures about the site. Where a first round of those gave a form of the wanted sort, with an even number of electrons, a learned potential proposed more. The lowest form of that sort was taken, which needn't be the lowest in the cell. Where hops were searched, it then settled, step by step, into any lower minimum that it reaches with its charge kept, either over less than 0.2 eV or, if that minimum is no hop away, by a way no higher than its lowest hop. The film wasn't annealed about it. At +1 it's the ion F⁻ at the chosen O's site, or within 2.5 Å of it. At −1, r²SCAN searched for a form that traps two further electrons on metals, of which one lies within 4.2 Å of that site or of the ion. Where there is none, or the level (+1/−1) lies over the conduction edge, it's a shallow donor as far as this search shows, and any such trap is at most metastable. Its starts had the ion at or beside its site, so that form and level are for an ion that has had no time to diffuse away. Parting into a neutral vacancy and a distant ion is often lower, and is estimated apart, where both were calculated. That adds the vacancy's formation energy to that of the added ion that is its cell's lowest in r²SCAN, with no interaction or barrier. Charge 0 wasn't searched, since all three traps of one electron that we tested gave it to the band in a larger cell. A hop moves the defect by over 1.5 Å, or changes which anions are bonded to each other. It keeps its charge all the way, and in r²SCAN has a barrier back of at least 0.15 eV. Ways on which the charge leaves for a band weren't aimed at, and don't count. A move of under 2.5 Å counts only if the ion both loses a metal and gains one. Changing places with an O was hardly searched. A hop may only cross the void that it's in, and leaving that can take several times as much, so the lowest doesn't show how mobile it is. Its hops were aimed at places between the film's atoms. Most leave its own site vacant, though an O may move in. Those by way of a second vacancy, which may be far lower, weren't searched. A hop's barrier is r²SCAN's highest saddle over the start, with no zero-point energy or correction for images. Where it has several, those within 0.1 eV of that one were tested too, and some lower ones, as where its prefactor is large. Its rate adds the waiting time over any of them that lengthens the wait by a quarter or more in some method. An untested one may still be the slowest. A rate is along that one way, and counts no time in any minimum but the start. A hop's end may fall further. A single hop may be undone, so these aren't the activation energies of diffusion. Climbing-image nudged elastic bands (NEBs) ran towards the likeliest neighbouring minima. A saddle was sought at each hump, and any that converged was relaxed down both sides, until saddles, or NEBs with no hump, joined the two ends, or a few rounds had run. The lowest hops found are given, with each sort of end in turn. Rates are from harmonic transition-state theory with quantum modes and no thermal expansion, times Skodje and Truhlar's tunnelling factor for a parabolic barrier. A prefactor is one saddle's rate divided by exp(−barrier/kT), so it includes the zero-point energy, which the barrier leaves out. Every method's rate has r²SCAN's prefactor, in which any other mode within 15 cm⁻¹ of zero counts as 15. The modes are the whole cell's, at the lower cutoff. Structures and charges are r²SCAN's. A way that was still unjoined after a few rounds of NEBs was dropped, unless those put it under every joined hop, in which case more were run. In, Ga and Zn count as bonded to O, F or N within 2.65, 2.35 and 2.5 Å, and to Cl within 0.35 more. Two anions are bonded within 2.1 Å, or 2.3 with Cl. A metal's count of O leaves out an added O₂. Its bond to O is broken or made if it passes that length by 0.15 Å on both sides.", "film's_making": "The film is modelled by 8 cubic, periodic and stoichiometric cells of 168 atoms, with no surface and no hydrogen of their own. A learned potential cooled each from a melt, at 270 K/ps from 1,900 to 700 K, at no pressure. r²SCAN relaxed the cells to zero pressure, though a cube keeps a shear stress of about 1 GPa, and aged them: it put a vacancy (neutral, and +2) or a proton at each O, or a hydride beside each metal atom, relaxed, undid that and relaxed again, and kept any form that was over 0.04 eV lower with no O–O or metal–metal bond. A wider search can still find lower ones. A sputtered or ALD film isn't made so, and its structure may differ.", "known_errors": "At 14 sites of seven such defects in two compositions, r²SCAN's search was repeated with about twice the starts and paths. Two, of F and Cl in an O's place, found lower starts and hadn't ended. Of the others' 14 lowest barriers, eight stayed within 0.05 eV, and six fell, by 3 to 23%, so a lower hop is often missed. Converged again in cells four times as large, in r²SCAN at the lower cutoff, 13 barriers moved by 0.06 eV (root mean square; 4% of their mean), and one of them by about 20%. Another, which moves 26 atoms, didn't converge there. At the same structures, 94 r²SCAN barriers, none of them O₂'s, differed in VASP by 0.05 eV (root mean square; 4% of their mean), and the oxide ion's by 9%. Against the RPA at the same structures, 131 barriers of F, Cl, N₂ and the oxide ion differed by 8% in r²SCAN, 4% in HSE06, 5% in DD-PBE0 and 14% in HISS (root mean squares, over their mean of 1.3 eV). These defects' prefactors weren't tested, and nor was the harmonic approximation.", "lab_check": "We know of no measured barrier or rate that is surely this defect's, so these values are unchecked.", "cell": {"atoms": "In24 Ga24 Zn24 O96", "side_Å": 13.06, "film's_density_g/cm³": 5.75}, "site": "cell 1, site 146 (InGaZn2), an O that was chosen at random, apart from its cell's others", "charges": [{"charge": "+1", "start": {"it_is": "a fluoride ion", "its_anions": [{"atom": "F", "its_metals_(and_how_many_O_each_has)": "Ga at 1.94 Å (4 O), Zn at 2.06 Å (4 O), In at 2.41 Å (5 O)", "Bader_charge_e": -0.79}]}, "search": "18 relaxations at neighbouring places, 17 NEBs and 21 saddles, some of which may be the same", "hops": [{"hop": "F moves to another place", "its_move_Å": 2.9, "its_metals": {"kept": "none", "lost": "InGaZn", "gained": "GaZn2"}, "from_its_site_at_the_start_and_the_end_Å": [0.7, 3.3], "an_O_ends_within_1_Å_of_where_it_was": false, "saddles_on_the_way": 1, "film's_change": {"furthest_move": "F by 2.90 Å", "move_over_0.5_Å": "1 F and 2 O"}, "saddle": {"its_unstable_mode_moves_most": "F", "its_anions": [{"atom": "F", "its_metals_(and_how_many_O_each_has)": "Zn at 2.06 Å (3 O), Zn at 2.26 Å (4 O), Zn at 2.28 Å (3 O)", "Bader_charge_e": -0.8}], "atoms_within_3.5_Å_of_the_moving_F_xyz": "F 0.00 0.00 0.00; Zn 0.33 1.77 -0.99; Zn 0.26 -0.87 -2.07; Zn 0.31 1.31 1.84; O 1.56 0.71 -1.94; O -1.49 0.89 2.00; O -2.83 0.25 -0.98; O 0.24 2.97 0.54; O -1.19 -2.21 -1.71; Ga -2.76 1.12 0.64; O 1.43 -2.74 0.62; Ga 2.88 -0.41 -1.40; Zn -0.24 -3.24 -0.20; O 3.33 -0.71 0.46", "imaginary_wavenumber_cm⁻¹": 59}, "end": {"it_is": "a fluoride ion", "its_anions": [{"atom": "F", "its_metals_(and_how_many_O_each_has)": "Ga at 2.07 Å (4 O), Zn at 2.16 Å (4 O), Zn at 2.27 Å (4 O)", "Bader_charge_e": -0.81}]}, "end_over_the_start_eV": {"r²SCAN": 1.24, "HSE06": 1.34, "DD-PBE0": 1.38, "HISS": 1.57, "HSE06, relaxed": 1.33}, "barrier_eV": {"r²SCAN": 1.44, "HSE06": 1.5, "DD-PBE0": 1.54, "HISS": 1.65, "HSE06, relaxed": 1.5}, "barrier's_range_across_methods": {"eV": 0.22, "percent_of_their_mean": 14}, "zero-point_change_eV": -0.03, "rates": {"100 °C": {"prefactor_THz": 52.0, "log10_of_the_rate_per_second": {"r²SCAN": -5.7, "HSE06": -6.6, "DD-PBE0": -7.0, "HISS": -8.6, "HSE06, relaxed": -6.5}, "range_in_decades": 2.9}, "250 °C": {"prefactor_THz": 48.0, "log10_of_the_rate_per_second": {"r²SCAN": -0.2, "HSE06": -0.8, "DD-PBE0": -1.1, "HISS": -2.3, "HSE06, relaxed": -0.7}, "range_in_decades": 2.1}, "400 °C": {"prefactor_THz": 46.0, "log10_of_the_rate_per_second": {"r²SCAN": 2.9, "HSE06": 2.4, "DD-PBE0": 2.2, "HISS": 1.3, "HSE06, relaxed": 2.5}, "range_in_decades": 1.6}}}], "barriers_of_the_other_hops_that_were_found,_in_r²SCAN_at_the_lower_cutoff_eV": [1.47, 1.48, 1.58, 2.33, 2.8]}], "note_on_the_runs": "A run of rough relaxations has up to four, with the time of all and the steps of the longest.", "run_times": ["rough r²SCAN relaxations of a search, in our DFT code, 5 runs (168 atoms): 475 to 857 s each on 4 vCPUs (AMD EPYC).", "rough r²SCAN bands, with their saddles and descents, in our DFT code, 17 runs (168 atoms): 236 to 4,740 s each on 4 vCPUs (AMD EPYC, Intel Xeon).", "r²SCAN saddle search and single point, in our DFT code (168 atoms): 342 s on 8 vCPUs (AMD EPYC).", "single points in HSE06, DD-PBE0, HISS, with the search for lower states, in our DFT code, 2 runs (168 atoms): 44 to 47 s each on one H100.", "HSE06 saddle search and single point, in our DFT code (168 atoms): 34 s on one H100.", "r²SCAN relaxation and single point, in our DFT code (168 atoms): 264 s on 8 vCPUs (AMD EPYC).", "HSE06 relaxation and single point, in our DFT code (168 atoms): 25 s on one H100.", "the whole cell's rough r²SCAN force constants, by finite differences, in our DFT code, 2 runs (168 atoms): 210 to 257 s each on one H100."]}